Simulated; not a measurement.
{"material": "P4/nmm BaZrN₂(001) on F-43m BP(100)", "family": "junctions of semiconductors and insulators", "design": {"substrate": "BP", "film": "BaZrN2", "fit": 1}, "method": "One abrupt interface between two stoichiometric slabs in vacuum, at 0 K, with the film strained to the substrate. Indices are on the axes of each space group's standard setting. Each crystal was relaxed beforehand in r²SCAN+rVV10 in VASP. The learned potential PET-MAD ranked its faces and endings, and with D3 chose the arrangement, and but for magnetic metals and some other magnets set the film's thinning and inner displacements and each slab's far face, which DFT holds as they are. r²SCAN+rVV10 in our DFT code (PAW, 480 eV, dipole correction) relaxed up to 6 Å on each side of the interface, and the same atoms of each slab alone, for up to three pairs of endings. The values are those of the pair with the highest work of separation less the cost of its two cuts, which is the potential's less what the bare slabs gain in DFT. That pair's bare substrate is then looked up in a table, made once beforehand, of the slabs that this library's calculations relaxed for the same cut of that face. The lowest in the same cell and on the same k-mesh is taken, unless one on another mesh, or in a smaller cell that tiles this one, is clearly lower. Any with more paired anions is passed over. The table's slab is run as it stands, in this cell and on this k-mesh, and here it's 0.85 J/m² lower than the search's own. So the work of separation, the substrate's bare levels and the dipole are that slab's. The bare film is the search's own, and may not be its lowest. The film is then joined to that slab again, as it is wherever under 0.5 J/m² of work is left. On that build the new cell ends 0.97 J/m² below the first, so it's reported, and its positions from the learned potential are that placing's. The single points of both bare slabs are then that build's too, as are the bulk runs that line the slabs up. HSE06's edges are from an earlier build, and keep the places that they have there against the middle of r²SCAN+rVV10's gap. Band edges are those of the unstrained bulk crystals in HSE06, plus any spin–orbit shift, lined up by the atoms' potentials in each slab's middle, and followed to the interface along any field there. The spin–orbit shifts of BaZrN₂ are from r²SCAN in VASP.", "check_against_measurements": {"summary": "The valence offsets were compared with published measurements on 103 pairs, whatever face was measured, and the conduction offsets on 40, many of them derived from measured gaps. They were 0.91 and 0.93 eV off (root mean square). Half of the valence offsets were within 0.38 eV, but 19 missed by over 1 eV, and the worst by 3.9 eV. Sorted afterwards, those with a face that is said to be made neutral by a partly filled plane, or with a warning of a field, did no better than predicting no change, and those with a gap of over 6 eV were about 1.2 eV off. The work and the dipole are unchecked. About a fifth of the library was added after this comparison: most of its magnets, ordered alloys and semimetals, every crystal of over 24 atoms, and those with Pr, Nd or a noble gas.", "properties": {"valence offset": {"bar": "missed, with a mean error in a change of 0.92 eV, against a bar of 0.35 and 1.76 for predicting no change", "least_change_taken_as_resolved": "0.95 eV"}, "conduction offset": {"bar": "missed, with a mean error in a change of 0.70 eV, against a bar of 0.35 and 1.42 for predicting no change", "least_change_taken_as_resolved": "0.95 eV"}}}, "known_limit": "Our DFT code often warns that a k-mesh, which is shifted off Γ, lacks the crystal's symmetry. For 107 bulk crystals with that warning, the HSE06 gaps were within 0.1 eV of VASP's. Its effect on the slabs is untested.", "warnings": ["Nothing tests how far the two crystals would react in time, or whether this interface could be grown. Other faces, endings or oxygen contents can give very different values."], "caution": "Some of these results are doubtful; see the notes after them.", "substrate": {"formula": "BP", "space_group": "F-43m", "lattice_lengths_A": [4.527, 4.527, 4.527], "face": "(100)", "cells_in_the_ending": 2, "outer_planes_before_relaxing": "B, P₂ at 1.1 Å, B₂ at 2.3 Å", "on_the_relaxed_bare_face": "each element's outermost atom lies at a depth of 0.0 Å for B and 0.7 Å for P", "hse06_gap_eV": 1.95, "r2scan_rvv10_gap_without_spin_orbit_coupling_eV": 1.38, "spin_orbit_coupling_included": false, "bare_ionisation_energy_eV": 5.5, "bare_electron_affinity_eV": 3.55}, "film": {"formula": "BaZrN2", "space_group": "P4/nmm", "lattice_lengths_A": [4.163, 4.163, 8.362], "face": "(001)", "cells_in_the_ending": 1, "outer_planes_before_relaxing": "BaN, Zr at 2.2 Å, N₂ at 2.9 Å", "on_the_relaxed_bare_face": "each element's outermost atom lies at a depth of 0.0 Å for Ba, 0.3 Å for N and 2.3 Å for Zr", "note": "The lattice lengths are the unstrained crystal's, and the bare levels the strained film's.", "hse06_gap_eV": 1.98, "r2scan_rvv10_gap_without_spin_orbit_coupling_eV": 1.42, "spin_orbit_coupling_included": true, "bare_ionisation_energy_eV": 2.33, "bare_electron_affinity_eV": 0.34}, "fit": "5 cells of BaZrN₂(001) on 8 of BP(100), with [2-10] along [001], in 82.0 Å² and 280 atoms; the film is strained by −2.7% and −2.7% in the plane and +3.4% along its normal", "values": {"valence_offset_eV": 0.01, "conduction_offset_eV": 0.04, "work_of_separation_J_per_m2": null, "shortest_distance_across_A": 1.31, "interface_dipole_eV": -3.17, "alignment": "between types I and II, as the two valence edges are nearly level"}, "standard_errors": {}, "definitions": {"valence_offset_eV": "The film's valence edge less the substrate's.", "conduction_offset_eV": "The film's conduction edge less the substrate's.", "work_of_separation_J_per_m2": "The energy to part the interface into two relaxed slabs, with the film still strained.", "shortest_distance_across_A": "The shortest distance between an atom of the substrate and one of the film.", "interface_dipole_eV": "How far joining raises the film's levels against the substrate's, from where a common vacuum level puts them."}, "search": ["BP(100) is made neutral by a partly filled outer plane, and ends, before relaxing and in 2 cells of its face, in B, P₂ at 1.1 Å, B₂ at 2.3 Å", "BaZrN₂ ends, before relaxing and in one cell of its face, in BaN, Zr at 2.2 Å, N₂ at 2.9 Å"], "other_endings": null, "bonding": "shortest distance across 1.31 Å (N–B, the film's atom first); contacts within 1.17 times their covalent radii and 0.7 Å of both atoms' shortest: N–B 1.2 per nm² at 1.31 Å, Ba–B 6.1 per nm² at 2.94–3.34 Å, Ba–P 11.0 per nm² at 3.25–3.76 Å", "structure": {"cell_A": [[6.402, 6.402, 0.0], [-6.402, 6.402, 0.0], [0.0, 0.0, 61.44]], "symbols": "B P P B B P P B B P P B B P P B B P P B B P P B B P P B B P P B B P P B B P P B B P P B B P P B B P P B B P P B B P P B B P P B B P P B B P P B B P P B B P P B B P P B B P P B B P P B B P P B B P P B B P P B B P P B B P P B B P P B B P P B B P P B B P P B B P P B B P P B B P P B B P P B B P P B B P P B B P P B B P P B Ba N Zr N N Zr N Ba Ba N Zr N N Zr N Ba Ba N Zr N N Zr N Ba Ba N Zr N N Zr N Ba Ba N Zr N N Zr N Ba Ba N Zr N N Zr N Ba Ba N Zr N N Zr N Ba Ba N Zr N N Zr N Ba Ba N Zr N N Zr N Ba Ba N Zr N N Zr N Ba Ba N Zr N N Zr N Ba Ba N Zr N N Zr N Ba Ba N Zr N N Zr N Ba Ba N Zr N N Zr N Ba Ba N Zr N N Zr N Ba", "substrate_atoms": 160, "positions_from_the_learned_potential_A": [[6.4, 6.4, 6.85], [0.0, 4.65, 7.13], [-0.0, 1.74, 7.13], [-1.6, 4.8, 8.32], [-1.6, 1.6, 8.32], [-1.6, 3.2, 9.47], [1.6, 3.2, 9.47], [-6.4, 6.4, 10.59], [0.0, 3.2, 10.59], [-0.0, 4.8, 11.72], [-0.0, 1.6, 11.72], [-1.6, 4.8, 12.85], [-1.6, 1.6, 12.85], [-1.6, 3.2, 13.99], [1.6, 3.2, 13.99], [-3.2, 3.2, 15.12], [-0.0, 3.2, 15.12], [-0.0, 4.8, 16.25], [-0.0, 1.6, 16.25], [-4.8, 8.0, 17.38], [-1.6, 1.6, 17.38], [-1.6, 3.2, 18.51], [1.6, 3.2, 18.51], [0.0, 0.0, 19.64], [-0.0, 3.2, 19.64], [-0.0, 4.8, 20.78], [-0.0, 1.6, 20.78], [-1.6, 4.8, 21.91], [-1.6, 1.6, 21.91], [-1.6, 3.21, 23.04], [1.6, 3.21, 23.04], [0.0, 12.79, 24.18], [0.0, 3.21, 24.18], [0.0, 4.8, 25.34], [0.0, 1.6, 25.28], [-4.78, 8.0, 26.43], [1.58, 4.8, 26.52], [-1.63, 3.17, 27.62], [1.63, 3.17, 27.62], [0.0, 2.45, 28.28], [3.2, 9.6, 6.85], [-3.2, 7.85, 7.13], [-3.2, 4.94, 7.13], [-4.8, 8.0, 8.32], [-4.8, 4.8, 8.32], [-4.8, 6.4, 9.47], [-1.6, 6.4, 9.47], [-3.2, 3.2, 10.59], [-3.2, 6.4, 10.59], [-3.2, 8.0, 11.72], [-3.2, 4.8, 11.72], [-4.8, 8.0, 12.85], [-4.8, 4.8, 12.85], [-4.8, 6.4, 13.99], [-1.6, 6.4, 13.99], [0.0, 0.0, 15.12], [-3.2, 6.4, 15.12], [-3.2, 8.0, 16.25], [-3.2, 4.8, 16.25], [-1.6, 4.8, 17.38], [-4.8, 4.8, 17.38], [-4.8, 6.4, 18.51], [-1.6, 6.4, 18.51], [-3.2, 3.2, 19.64], [-3.2, 6.4, 19.64], [-3.2, 8.0, 20.78], [-3.2, 4.8, 20.78], [-4.8, 8.0, 21.91], [-4.8, 4.8, 21.91], [-4.8, 6.39, 23.04], [-1.6, 6.39, 23.04], [-3.2, 3.21, 24.19], [-3.2, 6.39, 24.19], [-3.2, 8.0, 25.28], [-3.2, 4.8, 25.36], [-1.58, 4.8, 26.53], [-1.62, 8.0, 26.43], [-4.77, 6.43, 27.61], [-1.63, 6.43, 27.62], [0.0, 7.15, 28.28], [3.2, 3.2, 6.85], [3.2, 7.85, 7.13], [3.2, 4.94, 7.13], [1.6, 8.0, 8.32], [1.6, 4.8, 8.32], [1.61, 6.4, 9.47], [4.8, 6.4, 9.47], [-3.2, 9.6, 10.59], [3.2, 6.4, 10.59], [3.2, 8.0, 11.72], [3.2, 4.8, 11.72], [1.6, 8.0, 12.85], [1.6, 4.8, 12.85], [1.6, 6.4, 13.99], [4.8, 6.4, 13.99], [0.0, 6.4, 15.12], [3.2, 6.4, 15.12], [3.2, 8.0, 16.25], [3.2, 4.8, 16.25], [-1.6, 11.2, 17.38], [1.6, 4.8, 17.38], [1.6, 6.4, 18.51], [4.8, 6.4, 18.51], [-3.2, 9.6, 19.64], [3.2, 6.4, 19.64], [3.2, 8.0, 20.78], [3.2, 4.8, 20.78], [1.6, 8.0, 21.91], [1.6, 4.8, 21.91], [1.6, 6.39, 23.04], [4.8, 6.39, 23.04], [3.2, 3.21, 24.19], [3.2, 6.39, 24.19], [3.2, 8.0, 25.28], [3.2, 4.8, 25.36], [-1.58, 11.2, 26.53], [4.78, 8.0, 26.43], [1.63, 6.43, 27.61], [4.77, 6.43, 27.62], [0.0, 0.75, 28.28], [-0.01, 6.4, 6.85], [0.0, 11.06, 7.13], [-0.0, 8.14, 7.13], [-1.6, 11.2, 8.32], [-1.6, 8.0, 8.32], [-1.6, 9.6, 9.47], [1.6, 9.6, 9.47], [0.0, 6.4, 10.59], [0.0, 9.6, 10.59], [-0.0, 11.2, 11.72], [-0.0, 8.0, 11.72], [-1.6, 11.2, 12.85], [-1.6, 8.0, 12.85], [-1.6, 9.6, 13.99], [1.6, 9.6, 13.99], [-3.2, 9.6, 15.12], [-0.0, 9.6, 15.12], [-0.0, 11.2, 16.25], [-0.0, 8.0, 16.25], [1.6, 8.0, 17.38], [-1.6, 8.0, 17.38], [-1.6, 9.6, 18.51], [1.6, 9.6, 18.51], [0.0, 6.4, 19.64], [-0.0, 9.6, 19.64], [-0.0, 11.2, 20.78], [-0.0, 8.0, 20.78], [-1.6, 11.2, 21.91], [-1.6, 8.0, 21.91], [-1.6, 9.61, 23.04], [1.6, 9.61, 23.04], [0.0, 6.39, 24.18], [0.0, 9.61, 24.18], [0.0, 11.2, 25.34], [0.0, 8.0, 25.28], [1.62, 8.0, 26.43], [1.58, 11.2, 26.52], [-1.63, 9.57, 27.62], [1.63, 9.57, 27.62], [0.0, 8.85, 28.28], [-3.31, 5.41, 54.59], [-0.74, 6.69, 54.14], [-0.75, 6.69, 52.15], [-1.39, 4.77, 51.36], [-2.67, 7.33, 51.36], [-3.31, 5.41, 50.6], [-3.31, 5.41, 48.59], [-0.74, 6.69, 48.34], [-3.31, 5.41, 45.77], [-0.75, 6.69, 45.52], [-0.75, 6.69, 43.51], [-1.39, 4.77, 42.73], [-2.67, 7.33, 42.73], [-3.31, 5.41, 41.95], [-3.31, 5.41, 39.94], [-0.74, 6.69, 39.7], [-3.31, 5.41, 37.12], [-0.75, 6.69, 36.88], [-0.75, 6.69, 34.87], [-1.39, 4.77, 34.09], [-2.67, 7.33, 34.09], [-3.31, 5.41, 33.31], [-3.3, 5.41, 31.31], [-0.75, 6.68, 30.98], [5.65, 6.69, 54.59], [-4.59, 7.98, 54.14], [-4.59, 7.97, 52.15], [-5.23, 6.05, 51.36], [-0.11, 2.21, 51.36], [5.65, 6.69, 50.6], [5.66, 6.69, 48.59], [-4.59, 7.97, 48.34], [5.66, 6.69, 45.77], [-4.59, 7.97, 45.52], [-4.59, 7.97, 43.51], [-5.23, 6.05, 42.73], [-0.11, 2.21, 42.73], [5.66, 6.69, 41.95], [5.66, 6.69, 39.94], [-4.59, 7.97, 39.7], [5.66, 6.69, 37.12], [-4.59, 7.97, 36.88], [-4.59, 7.97, 34.87], [-5.23, 6.05, 34.09], [-0.11, 2.21, 34.09], [5.66, 6.69, 33.31], [5.66, 6.69, 31.31], [-4.59, 7.96, 30.98], [-2.03, 9.25, 54.59], [0.54, 10.54, 54.14], [0.53, 10.53, 52.15], [-0.11, 8.61, 51.36], [-1.39, 11.17, 51.36], [-2.03, 9.25, 50.6], [-2.03, 9.25, 48.59], [0.54, 10.53, 48.34], [-2.02, 9.25, 45.77], [0.53, 10.53, 45.52], [0.53, 10.53, 43.51], [-0.11, 8.61, 42.73], [-1.39, 11.17, 42.73], [-2.03, 9.25, 41.95], [-2.03, 9.25, 39.94], [0.54, 10.53, 39.7], [-2.02, 9.25, 37.12], [0.53, 10.53, 36.88], [0.53, 10.53, 34.87], [-0.11, 8.61, 34.09], [-1.39, 11.17, 34.09], [-2.03, 9.25, 33.31], [-2.02, 9.25, 31.31], [0.53, 10.52, 30.98], [0.53, 4.13, 54.59], [3.1, 5.41, 54.14], [3.1, 5.41, 52.15], [2.45, 3.49, 51.36], [1.17, 6.05, 51.36], [0.53, 4.13, 50.6], [0.53, 4.13, 48.59], [3.1, 5.41, 48.34], [0.54, 4.13, 45.77], [3.1, 5.41, 45.52], [3.1, 5.41, 43.51], [2.45, 3.49, 42.73], [1.17, 6.05, 42.73], [0.53, 4.13, 41.95], [0.53, 4.13, 39.94], [3.1, 5.41, 39.7], [0.54, 4.13, 37.12], [3.1, 5.41, 36.88], [3.1, 5.41, 34.87], [2.46, 3.49, 34.09], [1.17, 6.05, 34.09], [0.53, 4.13, 33.31], [0.54, 4.13, 31.31], [3.09, 5.4, 30.98], [1.81, 7.97, 54.59], [-2.03, 2.85, 54.14], [-2.03, 2.85, 52.15], [3.73, 7.33, 51.36], [2.45, 9.89, 51.36], [1.81, 7.97, 50.6], [1.82, 7.97, 48.59], [-2.02, 2.84, 48.34], [1.82, 7.97, 45.77], [-2.03, 2.85, 45.52], [-2.03, 2.85, 43.51], [3.74, 7.33, 42.73], [2.45, 9.89, 42.73], [1.81, 7.97, 41.95], [1.82, 7.97, 39.94], [-2.02, 2.84, 39.7], [1.82, 7.97, 37.12], [-2.03, 2.85, 36.88], [-2.03, 2.85, 34.87], [3.74, 7.33, 34.09], [2.46, 9.89, 34.09], [1.81, 7.97, 33.31], [1.82, 7.97, 31.31], [-2.03, 2.84, 30.98]], "relaxed_positions_A": [[6.4, 6.4, 6.85], [0.0, 4.65, 7.13], [-0.0, 1.74, 7.13], [-1.6, 4.8, 8.32], [-1.6, 1.6, 8.32], [-1.6, 3.2, 9.47], [1.6, 3.2, 9.47], [-6.4, 6.4, 10.59], [0.0, 3.2, 10.59], [0.0, 4.8, 11.72], [0.0, 1.6, 11.72], [-1.6, 4.8, 12.85], [-1.6, 1.6, 12.85], [-1.6, 3.2, 13.99], [1.6, 3.2, 13.99], [-3.2, 3.2, 15.12], [0.0, 3.2, 15.12], [0.0, 4.8, 16.25], [0.0, 1.6, 16.25], [-4.8, 8.0, 17.38], [-1.6, 1.6, 17.38], [-1.6, 3.2, 18.51], [1.6, 3.2, 18.51], [0.0, 0.0, 19.64], [0.0, 3.2, 19.64], [0.0, 4.8, 20.78], [0.0, 1.6, 20.78], [-1.6, 4.8, 21.91], [-1.6, 1.6, 21.91], [-1.61, 3.21, 23.04], [1.6, 3.21, 23.04], [-0.01, 12.78, 24.17], [-0.01, 3.22, 24.16], [-0.01, 4.8, 25.32], [-0.01, 1.61, 25.25], [-4.86, 7.94, 26.44], [1.55, 4.79, 26.5], [-1.59, 3.16, 27.53], [1.49, 3.14, 27.56], [-0.06, 2.63, 28.55], [3.2, 9.6, 6.85], [-3.2, 7.85, 7.13], [-3.2, 4.94, 7.13], [-4.8, 8.0, 8.32], [-4.8, 4.8, 8.32], [-4.8, 6.4, 9.47], [-1.6, 6.4, 9.47], [-3.2, 3.2, 10.59], [-3.2, 6.4, 10.59], [-3.2, 8.0, 11.72], [-3.2, 4.8, 11.72], [-4.8, 8.0, 12.85], [-4.8, 4.8, 12.85], [-4.8, 6.4, 13.99], [-1.6, 6.4, 13.99], [0.0, 0.0, 15.12], [-3.2, 6.4, 15.12], [-3.2, 8.0, 16.25], [-3.2, 4.8, 16.25], [-1.6, 4.8, 17.38], [-4.8, 4.8, 17.38], [-4.8, 6.4, 18.51], [-1.6, 6.4, 18.51], [-3.2, 3.2, 19.64], [-3.2, 6.4, 19.64], [-3.2, 8.0, 20.78], [-3.2, 4.8, 20.78], [-4.8, 8.0, 21.91], [-4.8, 4.8, 21.91], [-4.8, 6.39, 23.04], [-1.61, 6.4, 23.04], [-3.19, 3.2, 24.2], [-3.21, 6.38, 24.18], [-3.24, 7.97, 25.31], [-3.22, 4.8, 25.35], [-1.59, 4.81, 26.49], [-1.63, 7.98, 26.42], [-5.24, 6.36, 27.6], [-1.72, 6.41, 27.65], [-0.01, 7.1, 28.0], [3.2, 3.2, 6.85], [3.2, 7.85, 7.13], [3.2, 4.94, 7.13], [1.6, 8.0, 8.32], [1.6, 4.8, 8.32], [1.61, 6.4, 9.47], [4.8, 6.4, 9.47], [-3.2, 9.6, 10.59], [3.2, 6.4, 10.59], [3.2, 8.0, 11.72], [3.2, 4.8, 11.72], [1.6, 8.0, 12.85], [1.6, 4.8, 12.85], [1.6, 6.4, 13.99], [4.8, 6.4, 13.99], [0.0, 6.4, 15.12], [3.2, 6.4, 15.12], [3.2, 8.0, 16.25], [3.2, 4.8, 16.25], [-1.6, 11.2, 17.38], [1.6, 4.8, 17.38], [1.6, 6.4, 18.51], [4.8, 6.4, 18.51], [-3.2, 9.6, 19.64], [3.2, 6.4, 19.64], [3.2, 8.0, 20.78], [3.2, 4.8, 20.78], [1.6, 8.0, 21.91], [1.6, 4.8, 21.91], [1.6, 6.39, 23.04], [4.8, 6.39, 23.04], [3.19, 3.19, 24.2], [3.2, 6.37, 24.18], [3.24, 7.97, 25.3], [3.2, 4.79, 25.37], [-1.55, 11.18, 26.47], [4.85, 7.95, 26.44], [1.68, 6.39, 27.63], [5.24, 6.38, 27.59], [-0.28, 1.41, 29.72], [-0.01, 6.4, 6.85], [0.0, 11.06, 7.13], [-0.0, 8.14, 7.13], [-1.6, 11.2, 8.32], [-1.6, 8.0, 8.32], [-1.6, 9.6, 9.47], [1.6, 9.6, 9.47], [0.0, 6.4, 10.59], [0.0, 9.6, 10.59], [0.0, 11.2, 11.72], [0.0, 8.0, 11.72], [-1.6, 11.2, 12.85], [-1.6, 8.0, 12.85], [-1.6, 9.6, 13.99], [1.6, 9.6, 13.99], [-3.2, 9.6, 15.12], [0.0, 9.6, 15.12], [0.0, 11.2, 16.25], [0.0, 8.0, 16.25], [1.6, 8.0, 17.38], [-1.6, 8.0, 17.38], [-1.6, 9.6, 18.51], [1.6, 9.6, 18.51], [0.0, 6.4, 19.64], [0.0, 9.6, 19.64], [0.0, 11.2, 20.78], [0.0, 8.0, 20.78], [-1.6, 11.2, 21.91], [-1.6, 8.0, 21.91], [-1.61, 9.6, 23.04], [1.61, 9.6, 23.04], [-0.0, 6.39, 24.16], [-0.0, 9.58, 24.14], [-0.01, 11.15, 25.28], [-0.0, 7.99, 25.26], [1.64, 7.97, 26.41], [1.54, 11.18, 26.46], [-1.67, 9.57, 27.6], [1.7, 9.57, 27.57], [0.01, 8.83, 28.07], [-3.03, 5.93, 54.48], [-0.46, 7.22, 54.03], [-0.46, 7.22, 52.04], [-1.11, 5.3, 51.26], [-2.39, 7.86, 51.25], [-3.03, 5.94, 50.49], [-3.03, 5.93, 48.48], [-0.46, 7.21, 48.24], [-3.02, 5.93, 45.66], [-0.46, 7.21, 45.42], [-0.46, 7.21, 43.41], [-1.11, 5.29, 42.62], [-2.39, 7.86, 42.63], [-3.03, 5.93, 41.84], [-3.03, 5.93, 39.84], [-0.46, 7.21, 39.59], [-3.02, 5.93, 37.02], [-0.46, 7.21, 36.77], [-0.46, 7.2, 34.76], [-1.1, 5.28, 33.94], [-2.39, 7.86, 34.01], [-3.07, 5.96, 33.24], [-3.12, 5.97, 31.28], [-0.33, 7.13, 30.92], [5.93, 7.21, 54.48], [-4.31, 8.5, 54.03], [-4.31, 8.5, 52.04], [-4.95, 6.58, 51.26], [0.17, 2.74, 51.25], [5.93, 7.22, 50.49], [5.94, 7.22, 48.48], [-4.3, 8.49, 48.24], [5.94, 7.21, 45.66], [-4.31, 8.49, 45.42], [-4.31, 8.5, 43.41], [-4.95, 6.58, 42.62], [0.17, 2.73, 42.63], [5.94, 7.22, 41.84], [5.94, 7.22, 39.84], [-4.3, 8.49, 39.59], [5.94, 7.21, 37.02], [-4.31, 8.49, 36.77], [-4.3, 8.5, 34.76], [-5.0, 6.59, 34.01], [0.17, 2.69, 33.96], [5.96, 7.24, 33.16], [5.98, 7.33, 30.93], [-3.74, 8.41, 30.37], [-1.75, 9.77, 54.48], [0.82, 11.06, 54.03], [0.82, 11.06, 52.04], [0.17, 9.14, 51.26], [-1.11, 11.7, 51.25], [-1.75, 9.78, 50.49], [-1.75, 9.78, 48.48], [0.82, 11.05, 48.24], [-1.74, 9.77, 45.66], [0.82, 11.06, 45.42], [0.82, 11.06, 43.41], [0.17, 9.14, 42.62], [-1.11, 11.7, 42.63], [-1.75, 9.78, 41.84], [-1.75, 9.78, 39.84], [0.82, 11.05, 39.59], [-1.74, 9.77, 37.02], [0.82, 11.06, 36.77], [0.8, 11.05, 34.76], [0.17, 9.13, 34.02], [-1.09, 11.75, 33.95], [-1.74, 9.8, 33.22], [-1.68, 9.86, 31.24], [0.75, 10.91, 30.54], [0.81, 4.65, 54.48], [3.38, 5.94, 54.03], [3.38, 5.94, 52.04], [2.73, 4.02, 51.26], [1.45, 6.58, 51.25], [0.81, 4.65, 50.49], [0.82, 4.65, 48.48], [3.38, 5.93, 48.24], [0.82, 4.65, 45.66], [3.38, 5.93, 45.42], [3.38, 5.93, 43.41], [2.74, 4.01, 42.62], [1.45, 6.57, 42.63], [0.82, 4.65, 41.84], [0.82, 4.65, 39.84], [3.38, 5.93, 39.59], [0.82, 4.65, 37.02], [3.38, 5.93, 36.77], [3.38, 5.94, 34.75], [2.75, 4.02, 34.05], [1.46, 6.56, 33.97], [0.84, 4.61, 33.17], [0.83, 4.67, 31.19], [3.25, 5.87, 30.5], [2.09, 8.49, 54.48], [-1.74, 3.38, 54.03], [-1.75, 3.38, 52.04], [4.01, 7.86, 51.26], [2.73, 10.42, 51.25], [2.09, 8.5, 50.49], [2.1, 8.5, 48.48], [-1.74, 3.37, 48.24], [2.1, 8.49, 45.66], [-1.75, 3.37, 45.42], [-1.75, 3.37, 43.41], [4.02, 7.86, 42.62], [2.74, 10.42, 42.63], [2.1, 8.5, 41.84], [2.1, 8.5, 39.84], [-1.74, 3.37, 39.59], [2.1, 8.49, 37.02], [-1.75, 3.37, 36.77], [-1.74, 3.38, 34.75], [4.07, 7.85, 33.94], [2.73, 10.42, 34.05], [2.1, 8.5, 33.23], [2.08, 8.52, 31.26], [-2.05, 3.66, 30.76]], "largest_force_eV_per_A": 0.058}, "notes_on_the_results": {"warnings": ["The slab of BP carries a field, by which its levels are put 0.20 eV higher at the interface than in its middle. The values are less sure for that.", "Alone, the slab of BP has states deep in its gap, as a face that isn't fully reconstructed does. Its bare levels, the dipole and the work may therefore be far from a real surface's, and so may the line-up where the crystals hardly bond.", "Alone, the slab of BaZrN₂ has states deep in its gap, as a face that isn't fully reconstructed does. Its bare levels, the dipole and the work may therefore be far from a real surface's, and so may the line-up where the crystals hardly bond.", "The joined cell has next to no gap in r²SCAN, so the offsets depend on how the states there are filled.", "The joined cell has rearranged, moving an atom of B in BP by 3.4 Å, and another search could end elsewhere.", "The crystals have begun to react or mix, and the values include that. These atoms have lost at least half of their shortest bonds to their own crystal, and are bonded to the other: 1 B of BP (from P to N).", "Alone, the slab of BP has rearranged, moving an atom of B by 3.3 Å. Its bare levels are that slab's, and the work is measured against it.", "The comparison with measurements had each search's own bare slabs and joined cell, so it doesn't test a work that is found this way."], "why_null": "Values of work_of_separation_J_per_m2 and other_endings that aren't known to be sound are left out."}, "run_times": ["structure search with the learned potential PET-MAD and D3 (280 atoms): 1,022 s on 16 vCPUs (AMD EPYC).", "r²SCAN+rVV10 potentials and edges of a bulk crystal in our DFT code, 2 runs (2 to 8 atoms): 4 to 6 s each on 16 vCPUs (AMD EPYC, Intel Xeon).", "HSE06 band edges of a bulk crystal in our DFT code, 2 runs (2 to 8 atoms): 7 to 23 s each on 16 vCPUs (AMD EPYC, Intel Xeon).", "r²SCAN+rVV10 relaxation of a slab in our DFT code, 5 runs (120 to 280 atoms): 137 to 2,113 s each on 16 vCPUs (AMD EPYC).", "r²SCAN+rVV10 single point of a slab in our DFT code, 2 runs (280 atoms): 538 to 634 s each on 60 vCPUs (AMD EPYC, Intel Xeon).", "r²SCAN+rVV10 single point of a slab in our DFT code, 3 runs (120 to 160 atoms): 126 to 174 s each on 16 vCPUs (AMD EPYC).", "r²SCAN+rVV10 single point of the table's slab in our DFT code (160 atoms): 148 s on 16 vCPUs (Intel Xeon).", "r²SCAN+rVV10 single point of a slab in our DFT code, 2 runs (280 atoms): 362 to 582 s each on 32 vCPUs (AMD EPYC, Intel Xeon).", "r²SCAN+rVV10 single point of a slab in our DFT code, 2 runs (120 to 160 atoms): 52 to 442 s each on 16 vCPUs (AMD EPYC, Intel Xeon).", "potentials and band edges of a bulk crystal in our DFT code, in r²SCAN+rVV10, 2 runs (2 to 8 atoms): 6 to 11 s each on 16 vCPUs (Intel Xeon).", "search of a film's placings with the learned potential PET-MAD and D3 (280 atoms): 119 s on 16 vCPUs (AMD EPYC).", "r²SCAN+rVV10 relaxation of a slab in our DFT code (280 atoms): 1,095 s on 32 vCPUs (AMD EPYC).", "HSE06 band edges of BP, at listed points and over the zone, in our DFT code (2 atoms): 7 s on 16 vCPUs (AMD EPYC).", "HSE06 band edges of BaZrN₂, at listed points and over the zone, in our DFT code (8 atoms): 10 s on 16 vCPUs (AMD EPYC)."]}